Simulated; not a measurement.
{"series": "Single impacts of Ar at 50 eV on bare Si(100), with buckled dimers (p(2×2)), at 30° from the normal", "what_changes": "the aim, and with it the azimuth", "about": "These values are gathered from the members' own records, and the series may have further members that aren't given here. A pair of members is compared in the methods that have both. The methods disagree on it if two put it in opposite orders, each by more than any stated margin, and it's otherwise too close to tell if one is within that margin. Signs are counted likewise. A percentage is null where the mean size is within the margin. Agreement between methods doesn't show that they're right.", "quantities": [{"quantity": "the share of its energy that the projectile takes away, in %", "methods_and_checks": ["Each value is from one trajectory of a neutral atom into a slab at rest, by Born–Oppenheimer dynamics in VASP in the functional that is named. It hasn't been checked against measurements. The periodic cells are small, which can change what leaves and the damage. Such cells were tested against much larger ones with Ar, on a learned potential. Where either cell lost an atom off its top, both lost as many in about 70%. The counts of broken bonds differed by 28% of their mean. Bonds are judged by distance."], "members": [{"member": "point 1 of an evenly scattered sequence", "note": "In r²SCAN: The Ar is reflected, and keeps 1.05 eV (2.1% of its energy). Nothing else leaves within 697 fs. Once relaxed, atoms of the slab that have moved by over 1 Å: 14 Si (the deepest began 4.3 Å beneath the host's top). The furthest move is 7.30 Å. Bonds between its remaining atoms that are broken: 18 Si–Si. New ones: 23 Si–Si (2.31 to 2.61 Å). Its own record lists a doubt.", "r²SCAN": 2.1}, {"member": "point 2 of an evenly scattered sequence", "note": "In r²SCAN: The Ar is reflected, and keeps 6.80 eV (13.6% of its energy). Nothing else leaves within 397 fs. The impact reaches the slab's back, so the slab wasn't relaxed. Its own record lists a doubt.", "r²SCAN": 13.6}]}, {"quantity": "the projectile's greatest depth beneath the host's highest atom, in Å", "methods_and_checks": ["Each value is from one trajectory of a neutral atom into a slab at rest, by Born–Oppenheimer dynamics in VASP in the functional that is named. It hasn't been checked against measurements."], "members": [{"member": "point 1 of an evenly scattered sequence", "note": "Its own record lists a doubt.", "r²SCAN": 3.26}, {"member": "point 2 of an evenly scattered sequence", "note": "Its own record lists a doubt.", "r²SCAN": -0.04}]}, {"quantity": "the greatest kinetic energy of any of the slab's atoms, in eV", "methods_and_checks": ["Each value is from one trajectory of a neutral atom into a slab at rest, by Born–Oppenheimer dynamics in VASP in the functional that is named. It hasn't been checked against measurements."], "members": [{"member": "point 1 of an evenly scattered sequence", "note": "Its own record lists a doubt.", "r²SCAN": 23.82}, {"member": "point 2 of an evenly scattered sequence", "note": "Its own record lists a doubt.", "r²SCAN": 34.21}]}, {"quantity": "the potential energy at the step with the greatest force on the projectile, in eV", "methods_and_checks": ["Single points in VASP on structures from one r²SCAN trajectory for each member, counted from the slab at rest and the projectile far away. All the methods share those structures, and what an impact leaves is partly chance, so their agreement doesn't make a jump between members a trend. No such energy has been checked against a measurement."], "members": [{"member": "point 1 of an evenly scattered sequence", "note": "Its own record lists a doubt.", "r²SCAN": 17.09, "r²SCAN+rVV10": 16.95, "PBEsol": 16.41, "RPBE": 17.58}, {"member": "point 2 of an evenly scattered sequence", "note": "Its own record lists a doubt.", "r²SCAN": 20.62, "r²SCAN+rVV10": 20.49, "PBEsol": 20.07, "RPBE": 21.21, "HSE06": 20.65}], "agreement": {"margin": 0.2, "all methods": {"on_each_member's_sign": {"agree": 2, "disagree": 0}, "on_each_pair's_order": {"agree": 1, "disagree": 0}}, "r²SCAN+rVV10 against r²SCAN": {"on_each_member's_sign": {"agree": 2, "disagree": 0}, "on_each_pair's_order": {"agree": 1, "disagree": 0}, "mean_difference": -0.135, "mean_absolute_difference_as_percent_of_the_mean_size": 0.7, "mean_absolute_difference_in_changes_between_members_as_percent_of_their_mean_size": 0.3}, "PBEsol against r²SCAN": {"on_each_member's_sign": {"agree": 2, "disagree": 0}, "on_each_pair's_order": {"agree": 1, "disagree": 0}, "mean_difference": -0.615, "mean_absolute_difference_as_percent_of_the_mean_size": 3.3, "mean_absolute_difference_in_changes_between_members_as_percent_of_their_mean_size": 3.7}, "RPBE against r²SCAN": {"on_each_member's_sign": {"agree": 2, "disagree": 0}, "on_each_pair's_order": {"agree": 1, "disagree": 0}, "mean_difference": 0.54, "mean_absolute_difference_as_percent_of_the_mean_size": 2.9, "mean_absolute_difference_in_changes_between_members_as_percent_of_their_mean_size": 2.8}}}]}